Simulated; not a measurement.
{"reaction": "Rh(Me-amd)(CO)2 + Zn(C2H5)2 → Rh(C2H5)(CO)2 + Zn(Me-amd)(C2H5)", "what": "Exchange of ligands in the gas: Me-amd on Rh changes places with C2H5 on the Zn of Zn(C2H5)2.", "abbreviations": {"Me-amd": "N,N'-dimethylacetamidinate, C4H9N2"}, "about": "One reaction of two uncharged molecules in the gas. The first is a precursor for atomic layer or chemical vapour deposition, a fragment of one or the product of its earlier exchanges, and the other a co-reactant, etchant, by-product or radical that it may meet. Such reactions run where doses overlap, and are only analogues of those on a surface. The reaction was listed by rule, so the same pair may react faster in another way, and its molecules may never have been made. Each is taken as a monomer, though some, such as BH3 and many of Al's, dimerise. Formulas show which atoms are joined, and no multiple bonds.", "method": {"program": "PySCF 2.15.1, in Gaussian basis sets with density fitting. Elements beyond Kr have scalar-relativistic core potentials, and lighter ones no relativity.", "search": "The learned potential OrbMol-v2 searched each molecule's shapes, conformers and spins. It sought the path from random guesses with the bonds half made, and by drawing the free molecules together, and followed each saddle down on both sides. Isomers of one complex are taken to interconvert freely.", "structures": "The lowest few forms of each molecule and the lowest path's saddles were relaxed in ωB97X-D3(BJ), in def2-TZVP with def2-SVP on C and H. So were that path's intermediates, and the reactants' complex and the deepest one where the potential binds them by over 34 kJ/mol, in one whole spin. That functional also gave the harmonic vibrations (by finite differences), the dipoles, the Mayer bond orders and the Hirshfeld charges, whose free atoms are spherical, spin-restricted Hartree–Fock ones.", "energies": "Single points on those structures in def2-TZVPD, with no counterpoise correction. ωB97M-V is the main method, and each molecule has the spin that is lowest in it. Open shells are unrestricted, and so is a singlet saddle, pair's complex or molecule with a partly filled d shell, where ωB97X-D3(BJ) finds that lower. Those states were tested for stability only in that functional, from which the others start. The d⁰ molecules of Cr, Ru and Os were tested too, unless a doubt says otherwise, but are taken as open shells only where all four functionals prefer that by 8 kJ/mol or more, since exact exchange favours it. Other singlet molecules are restricted and untested. r²SCAN has no exact exchange, and usually puts barriers too low. Spin–orbit coupling is left out, but for the levels of free O, OH and halogen atoms, which are from separate first-order PBE0 runs in our DFT code.", "thermal_terms": "Ideal gases at 1 bar, of rigid rotors with unscaled harmonic vibrations, each in one conformer. The entropy of modes under about 100 cm⁻¹ is damped by Grimme's formula. All the methods share these terms.", "rates": "Transition-state theory from the free reactants over each saddle, with Eckart's tunnelling. That is in series with their meeting, as hard spheres 5 Å across, and with the products' parting, by detailed balance with such a meeting (or for a single product, with its falling apart at kT/h). They're forward rates, in the limit of high pressure, with any complex in a steady state. An error of 10 kJ/mol changes one eightfold at 300 °C. The shared entropies' error can be tenfold too, and isn't in the spread."}, "known_errors": ["Against measurements on small molecules, ωB97M-V missed three of our five marks. Its reaction enthalpies are off by 7 kJ/mol on average (8%) in 27 cases with no transition metal, which passed, and by 20 (24%) in 14 with one, which missed. Its 16 rates of abstraction are off threefold on average, which passed. Its 12 other rates are off twentyfold, and their changes between like cases by 106%, which missed. The worst are its only two of transition metals: Ti(NMe2)4 with NH3 is ten million times too slow, for no known reason, and Fe(CO)4 with H2, which changes spin, 20,000 times too fast. Its 20 activation energies are off by 7 kJ/mol (42%), which missed. In that order CCSD(T), which lacks that Ti case, is off by 6%, 16%, elevenfold, eightfold and 21%. Four more cases have no calculated rate. Nearly all the rates are of silanes and germanes, and none is of Mo, W, Ru, Rh or Ir, nor of an exchange between centres, a silylation, an addition to an oxo or a transfer of O.", "In 47 random cases with a rate, most of them small, a separate search from other random starts gave one over ten times higher in 1 (2%), by 300,000 times, and over ten times lower in 2.", "DFT refines only the potential's lowest saddle for a stage, unless that fails. "], "molecules": {"Rh(Me-amd)(CO)2": {"spin": "singlet", "reacting_bonds": ["Rh–N 2.07 Å, order 0.47; summed over that group's 2 donor atoms, 0.93"], "charges_e": ["Rh +0.22"], "dipole_D": 3.68, "symmetry_number": 1}, "Zn(C2H5)2": {"spin": "singlet", "reacting_bonds": ["Zn–C 1.96 Å, order 0.97"], "charges_e": ["Zn +0.48"], "dipole_D": 0.13, "symmetry_number": 2}, "Rh(C2H5)(CO)2": {"spin": "singlet", "reacting_bonds": ["Rh–C 2.05 Å, order 0.75"], "charges_e": ["Rh +0.14"], "dipole_D": 2.65, "symmetry_number": 1}, "Zn(Me-amd)(C2H5)": {"spin": "singlet", "reacting_bonds": ["Zn–N 2.03 Å, order 0.52; summed over that group's 2 donor atoms, 1.00"], "charges_e": ["Zn +0.49"], "dipole_D": 2.9, "symmetry_number": 1}}, "reaction_enthalpy_at_298_K_kJ_mol": {"ωB97M-V": 18.1, "PW6B95-D3(BJ)": 15.1, "PBE0-D3(BJ)": 19.1, "r²SCAN-D4": 22.0, "range": "6.9 kJ/mol, 37% of their mean size", "signs": "agree"}, "of_which_zero_point_kJ_mol": -3.8, "reaction_entropy_at_298_K_J_mol_K": 0.3, "ωB97M-V_reaction_free_energy_at_1_bar_kJ_mol": {"100 °C": 17.8, "200 °C": 17.4, "300 °C": 17.0, "400 °C": 16.5}, "paths": [{"whole_spin": "singlet", "tries": 336, "path": "The lowest found. A lower one may exist.", "stages": [{"saddle_between": "the reactants' complex and the products' complex, by descents in DFT", "imaginary_mode_cm-1": "107i", "enthalpy_over_the_free_reactants_at_298_K_kJ_mol": {"ωB97M-V": -5.0, "PW6B95-D3(BJ)": -2.1, "PBE0-D3(BJ)": -3.2, "r²SCAN-D4": -12.0, "range": "9.9 kJ/mol, of values near zero", "signs": "agree"}, "of_which_zero_point_kJ_mol": 2.5, "entropy_at_298_K_J_mol_K": -204.1, "parting": ["Rh–N 2.05 Å, order 0.38; summed over that group's 2 donor atoms, 0.62", "Zn–C 2.03 Å, order 0.86"], "forming": ["Rh–C 2.69 Å, order 0.20", "Zn–N 2.15 Å, order 0.23"], "charge_on_the_first_reactants_atoms_e": 0.12, "structure_Å": "Rh 0.00 0.00 0.00; C 2.03 0.58 2.42; H 2.85 0.51 1.69; H 2.27 1.41 3.10; H 2.02 -0.36 3.01; N 0.79 0.79 1.72; C -0.27 1.41 2.17; C -0.44 1.90 3.58; H 0.51 1.88 4.14; H -1.16 1.25 4.11; H -0.84 2.92 3.59; N -1.25 1.53 1.25; C -2.62 1.68 1.72; H -2.93 0.86 2.39; H -2.78 2.64 2.25; H -3.30 1.68 0.85; C -0.96 -0.55 -1.51; O -1.56 -0.86 -2.43; C 0.76 -1.68 0.16; O 1.24 -2.71 0.28; Zn -0.95 2.45 -0.67; C -2.61 3.35 -1.26; H -3.39 2.57 -1.43; H -3.01 3.97 -0.44; C -2.46 4.20 -2.53; H -1.72 5.01 -2.39; H -2.11 3.60 -3.38; H -3.41 4.68 -2.84; C 1.02 2.23 -1.11; H 1.02 2.49 -2.19; H 1.61 1.30 -1.06; C 1.72 3.32 -0.29; H 2.78 3.44 -0.58; H 1.25 4.30 -0.41; H 1.71 3.08 0.79"}], "lowest_complexes_found": [{"what": "the products' complex", "enthalpy_over_the_free_reactants_at_298_K_kJ_mol": {"ωB97M-V": -109.2, "PW6B95-D3(BJ)": -106.3, "PBE0-D3(BJ)": -109.0, "r²SCAN-D4": -117.8, "range": "11.5 kJ/mol, 10% of their mean size", "signs": "agree"}, "entropy_at_298_K_J_mol_K": -203.5, "parting": ["Rh–N 2.09 Å, order 0.38", "Zn–C 2.68 Å, order 0.12"], "forming": ["Rh–C 2.11 Å, order 0.79", "Zn–N 1.96 Å, order 0.66; summed over that group's 2 donor atoms, 0.69"], "other_bonds_between_the_two": ["Rh–Zn 2.50 Å, order 0.32"], "charge_on_the_first_reactants_atoms_e": 0.03}, {"what": "the reactants' complex", "enthalpy_over_the_free_reactants_at_298_K_kJ_mol": {"ωB97M-V": -48.3, "PW6B95-D3(BJ)": -45.6, "PBE0-D3(BJ)": -42.5, "r²SCAN-D4": -46.1, "range": "5.8 kJ/mol, 13% of their mean size", "signs": "agree"}, "entropy_at_298_K_J_mol_K": -188.0, "parting": ["Rh–N 2.06 Å, order 0.42; summed over that group's 2 donor atoms, 0.77", "Zn–C 1.99 Å, order 0.97"], "forming": ["Rh–C 3.77 Å, order 0.00", "Zn–N 2.36 Å, order 0.12"], "charge_on_the_first_reactants_atoms_e": 0.21}]}], "rates": {"°C": [100, 200, 300, 400], "log10_rate_constant_cm3_per_molecule_and_s": {"ωB97M-V": [-16.4, -16.5, -16.4, -16.4], "PW6B95-D3(BJ)": [-16.9, -16.8, -16.7, -16.6], "PBE0-D3(BJ)": [-16.7, -16.7, -16.6, -16.5], "r²SCAN-D4": [-15.5, -15.7, -15.8, -15.9], "range": [1.4, 1.1, 0.9, 0.7]}, "ωB97M-V_log10_chance_per_collision": [-6.8, -6.9, -6.9, -6.9], "ωB97M-V_limited_at_300_°C_by": "a saddle", "ωB97M-V_tunnelling_factor_at_the_highest_saddle": [1.0, 1.0, 1.0, 1.0]}, "doubts": ["Some of these results are doubtful; see the notes after them."], "notes_on_the_results": {"doubts": ["Its highest saddle lies below the free reactants in electronic energy, where transition-state theory overstates the rate. No barrier was sought on the way into the complex before it."]}, "run_times": ["search over shapes, conformers and spins, with the learned potential OrbMol-v2, 4 runs (12 to 23 atoms): 30 to 118 s each on 4 vCPUs (AMD EPYC).", "ωB97X-D3(BJ) relaxations and vibrations, and single points in four functionals, in PySCF (20 atoms): 1,319 s on 16 vCPUs (AMD EPYC).", "ωB97X-D3(BJ) relaxations and vibrations, and single points in four functionals, in PySCF, 3 runs (12 to 23 atoms): 303 to 1,247 s each on 8 vCPUs (AMD EPYC).", "search for a reaction's path, with the learned potential OrbMol-v2, 3 runs (35 atoms): 2,488 to 4,351 s each on 16 vCPUs (AMD EPYC, Intel Xeon).", "ωB97X-D3(BJ) saddle search and vibrations, and single points in four functionals, in PySCF (35 atoms): 9,262 s on 32 vCPUs (AMD EPYC).", "ωB97X-D3(BJ) relaxation of a complex, its vibrations, and single points in four functionals, in PySCF, 2 runs (35 atoms): 5,706 to 7,203 s each on 32 vCPUs (AMD EPYC)."]}